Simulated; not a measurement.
{"formula": "Na2MgO2", "space_group": "P2_1/c", "property": "orbital make-up of the electronic states", "method": {"name": "r²SCAN, with Löwdin's projections of the states", "program": "our DFT code", "known_error": "In our tests on 61 crystals, our DFT code and VASP agreed within 0.05 eV on a centre and 1 point on a share nine times in ten, but another choice of orbitals often changes a share by 10 to 60% of itself, and typically moves a centre by 0.1 eV, or by 0.3 for an early metal's d and 0.7 for a metal's p."}, "notes": ["Our DFT code projects the states on free atoms' orbitals, made orthogonal by Löwdin's method, and our own script averages over energy, so counts and shares are approximate.", "A shell's centre is the mean energy of the middle 80% of its filled states, over all its element's atoms, and its marks are the means around their 10% and 90% points. Its count includes its share of the bonds, so a formally empty shell has one too.", "What a shell has below the lowest energy that is counted, as in the 2s bands of N, O and F, is left out, so its count can be short.", "Energies are from the valence-band top, and states are counted down to −12 eV. A shell may have gaps between its marks, so its centre is a mean and needn't be a level. Weight in a distant band can pull a mark far out, and the centre too.", "The shares of the highest filled and the lowest empty state are means over any states that are degenerate with them. Those within 0.3 eV can differ, since a flatter band nearby can outweigh that state.", "The remaining notes are on the crystal's structure and ground state.", "The gap in r²SCAN is typically 20 to 30% too narrow, by our tests."], "caution": "Some of these results are doubtful; see the notes after them.", "values": {"filled_shells": {"O 2p": {"electrons_per_atom": 5.5, "centre_eV": -1.02, "lower_mark_eV": -2.5, "upper_mark_eV": -0.2}}, "shares_within_0.3_eV_of_the_valence_band_top_percent": {"O 2p": 97, "the rest": 3}, "shares_within_0.3_eV_of_the_conduction_band_bottom_percent": {"O 2p": 5, "the rest": 95}, "shares_of_the_highest_filled_state_percent": {"O 2p": 97, "the rest": 3}, "shares_of_the_lowest_empty_state_percent": {"O 2p": 1, "the rest": 99}}, "structure": {"cell": {"a": 7.777, "b": 5.958, "c": 5.681, "beta": 94.59}, "sites": [["Na", "4e", 0.0229, 0.2419, 0.0066], ["Na", "4e", 0.3149, 0.6422, 0.9191], ["Mg", "4e", 0.375, 0.1058, 0.8545], ["O", "4e", 0.1537, 0.5282, 0.2522], ["O", "4e", 0.4426, 0.1226, 0.1978]], "relaxed_in": "r²SCAN", "starting_structure": "a guess, made by putting other elements into another crystal's structure, and relaxing or resizing it with learned potentials"}, "ground_state": {"method": "r²SCAN", "program": "our DFT code", "energy_above_hull_meV_per_atom": 29, "magnetic_order": "none"}, "notes_on_the_results": {"notes": ["The rest of the states lies in shells that aren't named, such as most elements' outer s, or in no orbital, as between the atoms. At the conduction-band bottom it is so large that the named shells are a poor description. Most metals' empty p shells aren't projected on, so their neighbours' counts and shares take in part of that weight.", "The remaining notes are on the crystal's structure and ground state.", "Learned potentials relaxed some other structures of this formula and put them higher, and DFT didn't calculate them, so one may still be lower."]}, "run_times": {"this_property": ["Our DFT code, r²SCAN single point with density of states (20 atoms, 100 k-points, 700-point k-mesh for the density of states): 47 s on 16 vCPUs (Intel Xeon)."]}}